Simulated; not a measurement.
{"series": "The size of P on a site of Si in crystals with a gap, at the charge -1", "what_changes": "the host", "about": "These values are gathered from the members' own records, and the series may have further members that aren't given here. A pair of members is compared in the methods that have both. The methods disagree on it if two put it in opposite orders, each by more than any stated margin, and it's otherwise too close to tell if one is within that margin. Signs are counted likewise. A percentage is null where the mean size is within the margin. Agreement between methods doesn't show that they're right.", "quantities": [{"quantity": "the relaxation volume with the Fermi level tied to the valence band's edge, in Å³", "methods_and_checks": ["Plane-wave PAW DFT, from supercells' stresses, with each method on its own lattice. Against measurements, and as a share of their mean size, HSE06 missed the volumes of 12 dopants in Si, Ge, GaAs and diamond by 20% on average, the pressure shifts of 16 levels in Si, Ge, GaAs and InP by 19%, and the traceless dipoles of 6 defects in Si and diamond by 26%, with every clear sign right. Most of those levels' shifts are largely the band's own. No other host was checked, and so no oxide or nitride."], "members": [{"member": "orthorhombic Si2N2O", "HSE06": 6.5, "DD-r²SCAN": 6.8, "r²SCAN": 8.2}, {"member": "zircon-type HfSiO4", "HSE06": 5.0, "DD-r²SCAN": 4.6, "r²SCAN": 4.9}, {"member": "zircon-type ZrSiO4", "HSE06": 5.4, "DD-r²SCAN": 5.0, "r²SCAN": 5.2}, {"member": "α-quartz", "note": "This volume may depend on the supercell."}, {"member": "β-Si3N4", "HSE06": 2.0, "DD-r²SCAN": 1.9, "r²SCAN": 2.2}]}]}